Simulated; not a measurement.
{"property": "binding of a point defect to a dislocation", "host": "W", "host_structure": "bcc", "dislocation": "1/2⟨111⟩ screw dislocation", "burgers_vector": "1/2⟨111⟩, 2.73 Å long", "line": "⟨111⟩", "defect": "Ar in place of W", "series": ["Substitutes for W, and its vacancy, at the 1/2⟨111⟩ screw dislocation in W, by defect", "Ar in place of W at the dislocations of W, by dislocation", "Substitutional Ar at the 1/2⟨111⟩ screw dislocation in bcc elements, by host"], "definition": "The defect's energy in the perfect crystal less that at its best place found at the core, each over the same cell without it, so that a positive value means attraction. The defect is defined by the atoms added and removed, and may take any shape.", "cell": "A periodic cell of 693 atoms, 8.2 Å long along the line, has two straight dislocations of opposite sign. Each lies 24 Å from the nearest other, and the cell was strained to cancel its mean normal stresses across the line, which leaves shear stresses of up to 0.2 GPa. One dislocation takes the defect.", "method": "Plane-wave PAW DFT in our DFT code, at 0 K, with no vibrations or spin–orbit coupling. Every run has a cutoff of 330 eV (the middle of its fade, and below the program's default for many elements), with our DFT code's larger frozen core for W, and Gaussian smearing of 0.25 eV. PBEsol relaxed the structures, at its own lattice. The values in r²SCAN and RPBE are single points on those, scaled to each one's own volume. Each supercell's energy follows our DFT code's search for lower electronic states, magnetic ones included. The reference is a perfect supercell of 216 atoms with the same length along the line. Forces are under 0.02 eV/Å, with the atoms over 11 Å across the line from the defect held, on a 1×1×2 k-mesh that is shifted by a quarter step. Half-shifted meshes of 2×2×8 and 3×3×8 in the two cells, run from the same moments with no new search, change PBEsol's binding by -0.16 eV, which is added to each method's value. They also decide between places within 0.08 eV.", "search": "At the core the learned potential PET-MAD made 22 relaxations, from unlike sites and from random leaps. DFT relaxed 4 structures: the lowest of those and some sites picked for their strain or bonding. The perfect crystal was searched likewise, with 2 in DFT.", "known_errors": "This kind of calculation narrowly missed its check against measurements. r²SCAN gave 9 of 13 bindings within a factor of 1.5 (median error 18%), while H in Al, N in Fe, O in Ta and Ag in Al were 36 to 70% too weak. Differences between like cases had 13 of 16 signs right, but a median error of 53%, where 50% was allowed. That covers only the hosts Al, Fe, Ni, Cu, Ag, Ta and W. In a test with embedded-atom potentials, this cell bound a vacancy 0% more strongly in W and 6% more strongly in Fe than a cell over twice as wide. In 5 DFT repeats, a line at least half as long again changed the binding by 0.015 eV (3%) on average. In 11 random cases, a search twice as wide and from another seed changed none by over 0.03 eV (3%). On nine bindings in Al, Cu, Mo and W, eight of them in smaller cells, r²SCAN in VASP differed by 0.012 eV (2%) on average, and by at most 0.035 eV (9%). On 27 in Al, Nb and Ta it differed by 0.029 eV (4%) on average, and most for Fe, whose moments differed too: by 0.12 eV (14%) in Ta, and by 0.23 eV in Nb, where our DFT code found no binding. In 58 tests of r²SCAN, PBEsol and RPBE on small cells, these settings gave forces within 0.5% of those at 600 eV with the default cores.", "binding_energy_eV": {"PBEsol": 1.47, "r²SCAN": 1.81, "RPBE": 1.51}, "agreement": "All find attraction. They span 0.34 eV, or 21% of their mean size.", "by_place": {"about": "PBEsol's binding at each unlike place that it relaxed, on the relaxations' mesh, plus the finer meshes' change of the best place's binding. So the other rows can be 0.1 eV off.", "columns": ["x from the core's middle (Å)", "y", "the clean site's volume (% over the crystal's)", "nearest atoms", "binding (eV)"], "rows": [[0.0, 1.2, 3.4, "8 W at 2.56–3.04 Å", 1.47], [2.3, 1.5, 1.4, "8 W at 2.52–3.04 Å", 1.29], [-14.2, -9.7, 0.1, "14 W at 2.72–3.22 Å", -0.02], [-13.0, -12.0, 0.1, "14 W at 2.72–3.22 Å", -0.02, "between the dislocations"]]}, "structures_in_PBEsol": {"about": "Of the main states. Atoms are given in Å from the guest, with z along the line, and at the core y normal to {110}. The crystal's nearest neighbours are 2.73 Å apart. A Löwdin charge depends on its basis, and suits only a comparison of the two places.", "clean_core": {"atoms_unlike_the_crystal's_by_common_neighbour_analysis_in_2.73_ang_of_line": {"other": 3}}, "at_the_core": {"ang_from_the_core's_middle": 1.2, "clean_site's_Voronoi_volume_percent_over_the_crystal's": 3.4, "nearest_atoms": "8 W at 2.56–3.04 Å", "ang_off_its_site": 0.28, "host_atoms_that_moved_over_0.3_bonds": 0, "Lowdin_charge_e": 0.46, "moment_added_to_the_cell_muB": 0.0, "atoms": ["Ar 0.00 0.00 0.00", "W 1.32 -2.05 0.79", "W -1.32 -2.05 -0.79", "W -2.69 0.28 -0.34", "W 2.69 0.28 0.34", "W 0.09 0.31 -2.84", "W -0.08 0.31 2.84", "W -1.32 2.51 1.09", "W 1.32 2.51 -1.09", "W -1.35 -2.10 2.00", "W 1.35 -2.10 -2.00", "W -1.29 2.52 -1.65", "W 1.30 2.52 1.65", "W -2.68 0.25 2.38", "W 2.68 0.25 -2.38", "W -2.60 0.26 -3.09", "W 2.61 0.26 3.09"]}, "in_the_perfect_crystal": {"nearest_atoms": "14 W at 2.74–3.21 Å", "ang_off_its_site": 0.0, "host_atoms_that_moved_over_0.3_bonds": 0, "Lowdin_charge_e": 0.47, "moment_added_to_the_cell_muB": 0.0, "atoms": ["Ar 0.00 0.00 0.00", "W 2.59 0.00 0.92", "W 1.29 -2.24 -0.91", "W -2.59 0.00 -0.92", "W 1.30 2.24 -0.92", "W -1.30 2.24 0.92", "W -1.30 -2.24 0.92", "W 0.00 0.00 -2.77", "W 0.00 0.00 2.77", "W 1.30 -2.26 1.86", "W 2.61 0.00 -1.85", "W -1.31 2.26 -1.85", "W 1.31 2.26 1.85", "W -1.31 -2.26 -1.85", "W -2.62 0.00 1.85"]}}, "run_times": ["PBEsol relaxation of the host alone in the dipole's cell, with a search for lower electronic states, in our DFT code (693 atoms): 180 s on one H200.", "a search of a defect's sites and shapes, with the learned potential PET-MAD, 2 runs (216 to 693 atoms): 135 to 166 s each on 16 vCPUs (AMD EPYC).", "PBEsol relaxation of the defect in the dipole's cell, with a search for lower electronic states, in our DFT code, 4 runs (693 atoms): 165 to 191 s each on one H100.", "PBEsol single point of the host alone in the dipole's cell, on a finer mesh, in our DFT code (693 atoms): 131 s on one H100.", "PBEsol single point of the defect in the dipole's cell, on a finer mesh, in our DFT code (693 atoms): 228 s on one H100.", "r²SCAN single point of the defect in the dipole's cell, with a search for lower electronic states, in our DFT code (693 atoms): 248 s on one H100.", "r²SCAN single point of the host alone in the dipole's cell, with a search for lower electronic states, in our DFT code (693 atoms): 254 s on one H200.", "RPBE single point of the defect in the dipole's cell, with a search for lower electronic states, in our DFT code (693 atoms): 141 s on one H100.", "RPBE single point of the host alone in the dipole's cell, with a search for lower electronic states, in our DFT code (693 atoms): 140 s on one H200.", "PBEsol relaxation of the host alone in the perfect supercell, with a search for lower electronic states, in our DFT code (216 atoms): 1,036 s on 8 vCPUs (AMD EPYC).", "PBEsol relaxation of the defect in the perfect supercell, with a search for lower electronic states, in our DFT code, 2 runs (216 atoms): 21 to 22 s each on one H100.", "PBEsol single point of the host alone in the perfect supercell, on a finer mesh, in our DFT code (216 atoms): 25 s on one H200.", "PBEsol single point of the defect in the perfect supercell, on a finer mesh, in our DFT code (216 atoms): 24 s on one H100.", "r²SCAN single point of the defect in the perfect supercell, with a search for lower electronic states, in our DFT code (216 atoms): 28 s on one H100.", "r²SCAN single point of the host alone in the perfect supercell, with a search for lower electronic states, in our DFT code (216 atoms): 1,299 s on 8 vCPUs (AMD EPYC).", "RPBE single point of the defect in the perfect supercell, with a search for lower electronic states, in our DFT code (216 atoms): 18 s on one H100.", "RPBE single point of the host alone in the perfect supercell, with a search for lower electronic states, in our DFT code (216 atoms): 767 s on 8 vCPUs (AMD EPYC)."]}